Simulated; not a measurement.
{"series": "Reactions with SiF2 in the gas: insertion, at a precursor's F", "what_changes": "the precursor, which may be a fragment of one or the product of its earlier exchanges, and may never have been made", "about": "These values are gathered from the members' own records, and the series may have further members that aren't given here. A pair of members is compared in the methods that have both. The methods disagree on it if two put it in opposite orders, each by more than any stated margin, and it's otherwise too close to tell if one is within that margin. Signs are counted likewise. A percentage is null where the mean size is within the margin. Agreement between methods doesn't show that they're right.", "quantities": [{"quantity": "the reaction's enthalpy at 298 K, in kJ/mol", "methods_and_checks": ["Single points in def2-TZVPD in PySCF, on ωB97X-D3(BJ) structures (or in a few cases ωB97X-V's) that the learned potential OrbMol-v2 proposed, with harmonic thermal terms. Each is one reaction of free molecules in the gas, which was listed by rule, and the pair may react faster in another way. Against measurements on small molecules, ωB97M-V missed three of our five marks. Its reaction enthalpies are off by 7 kJ/mol on average (8%) in 27 cases with no transition metal, which passed, and by 20 (24%) in 14 with one, which missed. Its 16 rates of abstraction are off threefold on average, which passed. Its 12 other rates are off twentyfold, and their changes between like cases by 106%, which missed. The worst are its only two of transition metals: Ti(NMe2)4 with NH3 is ten million times too slow, for no known reason, and Fe(CO)4 with H2, which changes spin, 20,000 times too fast. Its 20 activation energies are off by 7 kJ/mol (42%), which missed. In that order CCSD(T), which lacks that Ti case, is off by 6%, 16%, elevenfold, eightfold and 21%. Four more cases have no calculated rate. Nearly all the rates are of silanes and germanes, and none is of Mo, W, Ru, Rh or Ir, nor of an exchange between centres, a silylation, an addition to an oxo or a transfer of O."], "members": [{"member": "AlF3 + SiF2 → Al(SiF3)F2", "note": "Its own record has doubts. ", "ωB97M-V": -94.7, "PW6B95-D3(BJ)": -108.7, "PBE0-D3(BJ)": -123.8, "r²SCAN-D4": -125.9}, {"member": "GaF3 + SiF2 → Ga(SiF3)F2", "note": "Its own record has doubts.", "ωB97M-V": -221.1, "PW6B95-D3(BJ)": -230.4, "PBE0-D3(BJ)": -241.8, "r²SCAN-D4": -251.1}, {"member": "HfF4 + SiF2 → Hf(SiF3)F3", "note": "Its own record has doubts. ", "ωB97M-V": -45.2, "PW6B95-D3(BJ)": -56.9, "PBE0-D3(BJ)": -68.8, "r²SCAN-D4": -70.1}, {"member": "InF3 + SiF2 → In(SiF3)F2", "note": "Its own record has doubts.", "ωB97M-V": -268.2, "PW6B95-D3(BJ)": -278.5, "PBE0-D3(BJ)": -289.5, "r²SCAN-D4": -297.8}, {"member": "MoF5 + SiF2 → Mo(SiF3)F4", "note": "Its own record has doubts.", "ωB97M-V": -182.2, "PW6B95-D3(BJ)": -189.5, "PBE0-D3(BJ)": -198.1, "r²SCAN-D4": -200.8}, {"member": "MoO2F2 + SiF2 → MoO2(SiF3)F", "note": "Its own record has doubts.", "ωB97M-V": -145.9, "PW6B95-D3(BJ)": -153.8, "PBE0-D3(BJ)": -163.2, "r²SCAN-D4": -160.5}, {"member": "MoOF4 + SiF2 → MoO(SiF3)F3", "note": "Its own record has doubts.", "ωB97M-V": -166.5, "PW6B95-D3(BJ)": -173.0, "PBE0-D3(BJ)": -180.7, "r²SCAN-D4": -175.8}, {"member": "NbF5 + SiF2 → Nb(SiF3)F4", "note": "Its own record has doubts.", "ωB97M-V": -99.8, "PW6B95-D3(BJ)": -111.2, "PBE0-D3(BJ)": -120.8, "r²SCAN-D4": -121.3}, {"member": "RuF5 + SiF2 → Ru(SiF3)F4 (RuF5 as a quartet) (Ru(SiF3)F4 as a quartet)", "note": "Its own record has doubts.", "ωB97M-V": -413.1, "PW6B95-D3(BJ)": -408.9, "PBE0-D3(BJ)": -412.4, "r²SCAN-D4": -405.6}, {"member": "RuOF4 + SiF2 → RuO(SiF3)F3", "note": "Its own record has doubts.", "ωB97M-V": -352.1, "PW6B95-D3(BJ)": -351.5, "PBE0-D3(BJ)": -356.4, "r²SCAN-D4": -351.0}, {"member": "SiF4 + SiF2 → SiF3SiF3", "note": "Its own record has doubts.", "ωB97M-V": -98.1, "PW6B95-D3(BJ)": -111.7, "PBE0-D3(BJ)": -127.4, "r²SCAN-D4": -131.7}, {"member": "TaF5 + SiF2 → Ta(SiF3)F4", "note": "Its own record has doubts.", "ωB97M-V": -83.3, "PW6B95-D3(BJ)": -95.3, "PBE0-D3(BJ)": -106.6, "r²SCAN-D4": -108.7}, {"member": "TiF4 + SiF2 → Ti(SiF3)F3", "note": "Its own record has doubts.", "ωB97M-V": -68.1, "PW6B95-D3(BJ)": -77.1, "PBE0-D3(BJ)": -85.6, "r²SCAN-D4": -85.0}, {"member": "WF6 + SiF2 → W(SiF3)F5", "note": "Its own record has doubts.", "ωB97M-V": -93.8, "PW6B95-D3(BJ)": -103.1, "PBE0-D3(BJ)": -111.3, "r²SCAN-D4": -111.4}, {"member": "WOF4 + SiF2 → WO(SiF3)F3", "note": "Its own record has doubts.", "ωB97M-V": -131.9, "PW6B95-D3(BJ)": -140.4, "PBE0-D3(BJ)": -151.0, "r²SCAN-D4": -150.6}, {"member": "ZrF4 + SiF2 → Zr(SiF3)F3", "note": "Its own record has doubts. ", "ωB97M-V": -40.3, "PW6B95-D3(BJ)": -52.4, "PBE0-D3(BJ)": -63.8, "r²SCAN-D4": -65.6}], "agreement": {"margin": 4.0, "all methods": {"on_each_member's_sign": {"agree": 16, "disagree": 0}, "on_each_pair's_order": {"agree": 115, "disagree": 1, "too_close_to_tell": 4}}, "PW6B95-D3(BJ) against ωB97M-V": {"on_each_member's_sign": {"agree": 16, "disagree": 0}, "on_each_pair's_order": {"agree": 116, "disagree": 0, "too_close_to_tell": 4}, "mean_difference": -8.63, "mean_absolute_difference_as_percent_of_the_mean_size": 5.9, "mean_absolute_difference_in_changes_between_members_as_percent_of_their_mean_size": 4.3}, "PBE0-D3(BJ) against ωB97M-V": {"on_each_member's_sign": {"agree": 16, "disagree": 0}, "on_each_pair's_order": {"agree": 116, "disagree": 0, "too_close_to_tell": 4}, "mean_difference": -18.6, "mean_absolute_difference_as_percent_of_the_mean_size": 11.9, "mean_absolute_difference_in_changes_between_members_as_percent_of_their_mean_size": 7.2}, "r²SCAN-D4 against ωB97M-V": {"on_each_member's_sign": {"agree": 16, "disagree": 0}, "on_each_pair's_order": {"agree": 115, "disagree": 1, "too_close_to_tell": 4}, "mean_difference": -19.3, "mean_absolute_difference_as_percent_of_the_mean_size": 13.0, "mean_absolute_difference_in_changes_between_members_as_percent_of_their_mean_size": 10.7}}}, {"quantity": "the enthalpy of the fastest path's highest saddle over the free reactants at 298 K, in kJ/mol", "methods_and_checks": ["Single points in def2-TZVPD in PySCF, on ωB97X-D3(BJ) structures (or in a few cases ωB97X-V's) that the learned potential OrbMol-v2 proposed, with harmonic thermal terms. Each is one reaction of free molecules in the gas, which was listed by rule, and the pair may react faster in another way. Against measurements on small molecules, ωB97M-V missed three of our five marks. Its reaction enthalpies are off by 7 kJ/mol on average (8%) in 27 cases with no transition metal, which passed, and by 20 (24%) in 14 with one, which missed. Its 16 rates of abstraction are off threefold on average, which passed. Its 12 other rates are off twentyfold, and their changes between like cases by 106%, which missed. The worst are its only two of transition metals: Ti(NMe2)4 with NH3 is ten million times too slow, for no known reason, and Fe(CO)4 with H2, which changes spin, 20,000 times too fast. Its 20 activation energies are off by 7 kJ/mol (42%), which missed. In that order CCSD(T), which lacks that Ti case, is off by 6%, 16%, elevenfold, eightfold and 21%. Four more cases have no calculated rate. Nearly all the rates are of silanes and germanes, and none is of Mo, W, Ru, Rh or Ir, nor of an exchange between centres, a silylation, an addition to an oxo or a transfer of O."], "members": [{"member": "MoOF4 + SiF2 → MoO(SiF3)F3", "note": "Its own record has doubts.", "ωB97M-V": 0.3, "PW6B95-D3(BJ)": -7.1, "PBE0-D3(BJ)": -9.7, "r²SCAN-D4": -17.0}, {"member": "RuOF4 + SiF2 → RuO(SiF3)F3", "note": "Its own record has doubts.", "ωB97M-V": 0.0, "PW6B95-D3(BJ)": -6.6, "PBE0-D3(BJ)": -8.1, "r²SCAN-D4": -15.2}, {"member": "SiF4 + SiF2 → SiF3SiF3", "note": "Its own record has doubts.", "ωB97M-V": 82.9, "PW6B95-D3(BJ)": 73.5, "PBE0-D3(BJ)": 66.8, "r²SCAN-D4": 57.8}, {"member": "TiF4 + SiF2 → Ti(SiF3)F3", "note": "Its own record has doubts.", "ωB97M-V": 13.0, "PW6B95-D3(BJ)": 6.2, "PBE0-D3(BJ)": 2.5, "r²SCAN-D4": -6.1}, {"member": "WF6 + SiF2 → W(SiF3)F5", "note": "Its own record has doubts.", "ωB97M-V": 57.1, "PW6B95-D3(BJ)": 47.8, "PBE0-D3(BJ)": 46.9, "r²SCAN-D4": 40.0}, {"member": "WOF4 + SiF2 → WO(SiF3)F3", "note": "Its own record has doubts.", "ωB97M-V": -2.1, "PW6B95-D3(BJ)": -9.1, "PBE0-D3(BJ)": -12.2, "r²SCAN-D4": -19.9}], "agreement": {"margin": 4.0, "all methods": {"on_each_member's_sign": {"agree": 2, "disagree": 1, "too_close_to_tell": 3}, "on_each_pair's_order": {"agree": 12, "disagree": 0, "too_close_to_tell": 3}}, "PW6B95-D3(BJ) against ωB97M-V": {"on_each_member's_sign": {"agree": 3, "disagree": 0, "too_close_to_tell": 3}, "on_each_pair's_order": {"agree": 12, "disagree": 0, "too_close_to_tell": 3}, "mean_difference": -7.75, "mean_absolute_difference_as_percent_of_the_mean_size": 29.9, "mean_absolute_difference_in_changes_between_members_as_percent_of_their_mean_size": 3.6}, "PBE0-D3(BJ) against ωB97M-V": {"on_each_member's_sign": {"agree": 2, "disagree": 0, "too_close_to_tell": 4}, "on_each_pair's_order": {"agree": 12, "disagree": 0, "too_close_to_tell": 3}, "mean_difference": -10.8, "mean_absolute_difference_as_percent_of_the_mean_size": 41.8, "mean_absolute_difference_in_changes_between_members_as_percent_of_their_mean_size": 6.8}, "r²SCAN-D4 against ωB97M-V": {"on_each_member's_sign": {"agree": 2, "disagree": 1, "too_close_to_tell": 3}, "on_each_pair's_order": {"agree": 12, "disagree": 0, "too_close_to_tell": 3}, "mean_difference": -18.6, "mean_absolute_difference_as_percent_of_the_mean_size": 71.8, "mean_absolute_difference_in_changes_between_members_as_percent_of_their_mean_size": 9.2}}}]}